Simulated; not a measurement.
{"formula": "ZrMn2Pt9", "space_group": "P4/mmm", "property": "plasma frequency and Fermi velocity", "method": {"name": "r²SCAN", "program": "The DFT code and BoltzTraP2 26.3.1", "known_error": "In our tests on 28 metals, its plasma frequencies missed the measured ones by 13% in the median and were mostly too high, most of all in the magnets Fe and FeSn, at 1.7 and 2.6 times the measured."}, "notes": ["BoltzTraP2 interpolated the bands from 702 irreducible k-points. The sums over the Fermi surface are at 300 K, without spin–orbit coupling. The plasma frequency is Drude's, unscreened. All electrons are taken to have one mean free path λ, which isn't calculated. Correlations that make electrons heavier are left out.", "These are the figures of the magnetic order that is given, and can change much with that order.", "The remaining notes are on the crystal's structure and ground state.", "r²SCAN can give a metal moments that are too large, or that the real one lacks, and can choose the wrong order."], "structure": {"cell": {"a": 3.954, "c": 11.832}, "sites": [["Zr", "1a", 0, 0, 0], ["Mn", "2g", 0, 0, 0.339], ["Pt", "1c", 0.5, 0.5, 0], ["Pt", "2e", 0, 0.5, 0.5], ["Pt", "2h", 0.5, 0.5, 0.3354], ["Pt", "4i", 0, 0.5, 0.171]], "relaxed_in": "r²SCAN", "starting_structure": "a guess, made by putting other elements into another crystal's structure, and relaxing or resizing it with learned potentials"}, "values": {"plasma_frequency_eV": 4.12, "rms_fermi_velocity_1e5_m_per_s": 3.71, "resistivity_times_mean_free_path_1e-16_ohm_m2": 12.3, "lowest_plasma_frequency_eV": 3.6, "highest_plasma_frequency_eV": 4.35, "resistivity_times_mean_free_path_along_best_axis_1e-16_ohm_m2": 11.1, "resistivity_times_mean_free_path_along_worst_axis_1e-16_ohm_m2": 15.5, "spin_polarisation_of_current_percent": 3}, "ground_state": {"method": "r²SCAN", "program": "dft", "energy_above_hull_meV_per_atom": 8, "magnetic_order": "ferromagnetic"}, "notes_on_the_results": {"notes": ["The plasma frequency is 4.35 eV in the ab plane and 3.60 along c, with a root mean square of 4.12.", "The resistivity times λ is 11.1 × 10⁻¹⁶ Ω m² in the ab plane and 15.5 along c, with a harmonic mean of 12.3.", "The mean plasma frequency is 2.95 eV for the majority spin and 2.87 eV for the minority spin, which add in squares. In these sums the two spins have 0.45 and 0.28 states per eV and atom, with root-mean-square velocities of 3.38 and 4.20 × 10⁵ m/s. With one relaxation time, the current's spin polarisation is 3%, in favour of the majority spin."]}, "run_times": {"this_property": ["r²SCAN single point with band energies, 8 runs (12 atoms, 648 k-points, spin-polarised): from 25 s (bands at 126 k-points) to 54 s (bands at 320 k-points) on 16 vCPUs (AMD EPYC), summing to 5.7 min.", "BoltzTraP2, band interpolation and Boltzmann transport, 4 runs (12 atoms, 20 bands): from 7 s (56 irreducible k-points) to 12 s (702 irreducible k-points) on 4 vCPUs (AMD EPYC), summing to 36 s.", "Together these used 93 vCPU-minutes."]}}